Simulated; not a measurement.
{"series": "Selective deposition: Ru(PhEt)(Et-chd) [(1-ethyl-1,4-cyclohexadiene)(ethylbenzene)ruthenium] on a layer of AcOH [acetic acid] on each surface", "what_changes": "the surface", "about": "These values are gathered from the members' own records, and the series may have further members that aren't given here. A pair of members is compared in the methods that have both. The methods disagree on it if two put it in opposite orders, each by more than any stated margin, and it's otherwise too close to tell if one is within that margin. Signs are counted likewise. A percentage is null where the mean size is within the margin. Agreement between methods doesn't show that they're right.", "quantities": [{"quantity": "the whole precursor's adsorption energy on the full layer, in eV", "methods_and_checks": ["Plane-wave PAW DFT on slabs in the DFT code. Learned potentials proposed the structures, r²SCAN+rVV10 converged them, and any other method is a single point on those. Energies have no zero-point terms. Each member has the fastest of its searched reactions, by transition-state theory at 250 °C and 10 Pa, so the sort can change along the series. A product can fall back until its by-product leaves, or until a further step uses it up, which is assumed to take a second. An H atom that splits off an arriving molecule on a metal is assumed not to return. The layer is one packing in a small periodic cell, on an ideal slab, and a missing molecule repeats in every cell. A real layer has a range of gaps, and boundaries and dirt, and can spread aside to make room. A co-reactant can also change it, as by hydrolysing a silane's remaining ligands. So these numbers don't say whether a real film grows. No barrier in a layer has been checked against a measurement. Forty cases on layers were searched again, from another seed and with twice the effort. In r²SCAN+rVV10, 76 bound states moved by 0.06 eV on average (5% of the binding), and three were lower by 0.2 to 0.9 eV. 126 reactions' tops moved by 0.15 eV (13% of their mean distance from the gas's level): 12 were lower by 0.2 to 1.3 eV, and 14 higher by 0.2 to 1.0. So the fastest rate at 250 °C moved over a hundredfold on 17 of 75 faces. Both searches share their potentials and their rules for sites, and can miss the same path. These are calculated steps on ideal slabs, and no forecast of whether or where a film grows, even where the methods agree. A rule that we built on such steps called 22 of 50 published cases of selective deposition rightly (44%), where always saying “no selectivity” gets 25."], "members": [{"member": "amorphous SiO₂ with 4.1 OH per nm²", "r²SCAN+rVV10": -0.82, "rev-vdW-DF2": -0.71, "optB88-vdW": -1.08, "HSE06-D3(BJ)": -0.85}, {"member": "amorphous Si₃N₄ with 4.3 NH₂ and 4.3 NH per nm²", "r²SCAN+rVV10": -0.97, "rev-vdW-DF2": -0.83, "optB88-vdW": -1.25, "HSE06-D3(BJ)": -0.96, "ωB97M-V": -1.13}, {"member": "bare Cu(111)", "r²SCAN+rVV10": -0.61, "rev-vdW-DF2": -0.5, "optB88-vdW": -0.78}, {"member": "bare Ru(0001)", "r²SCAN+rVV10": -0.54, "rev-vdW-DF2": -0.45, "optB88-vdW": -0.68}, {"member": "bare TiN(100)", "r²SCAN+rVV10": -0.63, "rev-vdW-DF2": -0.46, "optB88-vdW": -0.75}, {"member": "methylated amorphous SiO₂ (a model of SiOCH), with 2.8 Si–CH₃ and 1.4 OH per nm²", "r²SCAN+rVV10": -0.79, "rev-vdW-DF2": -0.73, "optB88-vdW": -1.08, "ωB97M-V": -0.9}]}, {"quantity": "the energy of the fastest reaction's top on the full layer, from the reactants, in eV", "methods_and_checks": ["Plane-wave PAW DFT on slabs in the DFT code. Learned potentials proposed the structures, r²SCAN+rVV10 converged them, and any other method is a single point on those. Energies have no zero-point terms. Each member has the fastest of its searched reactions, by transition-state theory at 250 °C and 10 Pa, so the sort can change along the series. A product can fall back until its by-product leaves, or until a further step uses it up, which is assumed to take a second. An H atom that splits off an arriving molecule on a metal is assumed not to return. The layer is one packing in a small periodic cell, on an ideal slab, and a missing molecule repeats in every cell. A real layer has a range of gaps, and boundaries and dirt, and can spread aside to make room. A co-reactant can also change it, as by hydrolysing a silane's remaining ligands. So these numbers don't say whether a real film grows. No barrier in a layer has been checked against a measurement. Forty cases on layers were searched again, from another seed and with twice the effort. In r²SCAN+rVV10, 76 bound states moved by 0.06 eV on average (5% of the binding), and three were lower by 0.2 to 0.9 eV. 126 reactions' tops moved by 0.15 eV (13% of their mean distance from the gas's level): 12 were lower by 0.2 to 1.3 eV, and 14 higher by 0.2 to 1.0. So the fastest rate at 250 °C moved over a hundredfold on 17 of 75 faces. Both searches share their potentials and their rules for sites, and can miss the same path. These are calculated steps on ideal slabs, and no forecast of whether or where a film grows, even where the methods agree. A rule that we built on such steps called 22 of 50 published cases of selective deposition rightly (44%), where always saying “no selectivity” gets 25."], "members": [{"member": "amorphous SiO₂ with 4.1 OH per nm²", "note": "[C₂H₃O₂]* + Ru(PhEt)(Et-chd) → [C₂H₃O₂]Ru(PhEt)* + Et-chd, where the inhibitor's group is in square brackets. Its top is a constrained structure, and no saddle. Its products apart lie higher still.", "r²SCAN+rVV10": 1.48, "rev-vdW-DF2": 1.56, "optB88-vdW": 1.06, "HSE06-D3(BJ)": 1.53}, {"member": "amorphous Si₃N₄ with 4.3 NH₂ and 4.3 NH per nm²", "note": "[C₂H₃O₂]* + Ru(PhEt)(Et-chd) → [C₂H₃O₂]Ru(PhEt)* + Et-chd, where the inhibitor's group is in square brackets. Its top is a constrained structure, and no saddle. Its products apart lie higher still.", "r²SCAN+rVV10": 1.65, "rev-vdW-DF2": 1.74, "optB88-vdW": 1.25, "HSE06-D3(BJ)": 1.66, "ωB97M-V": 1.54}, {"member": "bare Cu(111)", "note": "[C₂H₃O₂]* + Ru(PhEt)(Et-chd) → [C₂H₃O₂]Ru(PhEt)* + Et-chd, where the inhibitor's group is in square brackets. Its top is a constrained structure, and no saddle. The path was still rising at its top, so the true one may be higher, unless that rise was only the springs' strain.", "rev-vdW-DF2": 1.65, "optB88-vdW": 1.17}, {"member": "bare Ru(0001)", "note": "[C₂H₃O₂]* + Ru(PhEt)(Et-chd) → [C₂H₃O₂]Ru(PhEt)* + Et-chd, where the inhibitor's group is in square brackets. Its top is a constrained structure, and no saddle.", "r²SCAN+rVV10": 2.91, "rev-vdW-DF2": 3.13, "optB88-vdW": 2.61}, {"member": "bare TiN(100)", "note": "Ru(PhEt)(Et-chd) → Ru(PhEt)* + Et-chd*. Its top is a constrained structure, and no saddle.", "r²SCAN+rVV10": 4.31, "rev-vdW-DF2": 4.85, "optB88-vdW": 4.05}, {"member": "methylated amorphous SiO₂ (a model of SiOCH), with 2.8 Si–CH₃ and 1.4 OH per nm²", "note": "O–H* + Ru(PhEt)(Et-chd) → O–Ru(PhEt)(Et-chd·H)*.", "r²SCAN+rVV10": 1.11, "rev-vdW-DF2": 1.16, "optB88-vdW": 0.73, "HSE06-D3(BJ)": 1.13, "ωB97M-V": 1.04}]}, {"quantity": "the whole precursor's adsorption energy on the layer with one molecule missing, in eV", "methods_and_checks": ["Plane-wave PAW DFT on slabs in the DFT code. Learned potentials proposed the structures, r²SCAN+rVV10 converged them, and any other method is a single point on those. Energies have no zero-point terms. Each member has the fastest of its searched reactions, by transition-state theory at 250 °C and 10 Pa, so the sort can change along the series. A product can fall back until its by-product leaves, or until a further step uses it up, which is assumed to take a second. An H atom that splits off an arriving molecule on a metal is assumed not to return. The layer is one packing in a small periodic cell, on an ideal slab, and a missing molecule repeats in every cell. A real layer has a range of gaps, and boundaries and dirt, and can spread aside to make room. A co-reactant can also change it, as by hydrolysing a silane's remaining ligands. So these numbers don't say whether a real film grows. No barrier in a layer has been checked against a measurement. Forty cases on layers were searched again, from another seed and with twice the effort. In r²SCAN+rVV10, 76 bound states moved by 0.06 eV on average (5% of the binding), and three were lower by 0.2 to 0.9 eV. 126 reactions' tops moved by 0.15 eV (13% of their mean distance from the gas's level): 12 were lower by 0.2 to 1.3 eV, and 14 higher by 0.2 to 1.0. So the fastest rate at 250 °C moved over a hundredfold on 17 of 75 faces. Both searches share their potentials and their rules for sites, and can miss the same path. These are calculated steps on ideal slabs, and no forecast of whether or where a film grows, even where the methods agree. A rule that we built on such steps called 22 of 50 published cases of selective deposition rightly (44%), where always saying “no selectivity” gets 25."], "members": [{"member": "amorphous SiO₂ with 4.1 OH per nm²", "r²SCAN+rVV10": -0.81, "rev-vdW-DF2": -0.75, "optB88-vdW": -1.16, "HSE06-D3(BJ)": -0.9}, {"member": "amorphous Si₃N₄ with 4.3 NH₂ and 4.3 NH per nm²", "r²SCAN+rVV10": -1.02, "rev-vdW-DF2": -0.87, "optB88-vdW": -1.29, "HSE06-D3(BJ)": -1.01}, {"member": "bare Cu(111)", "r²SCAN+rVV10": -0.75, "rev-vdW-DF2": -0.58, "optB88-vdW": -0.87}, {"member": "bare Ru(0001)", "r²SCAN+rVV10": -0.6, "rev-vdW-DF2": -0.52, "optB88-vdW": -0.8}, {"member": "bare TiN(100)", "r²SCAN+rVV10": -1.15, "rev-vdW-DF2": -0.89, "optB88-vdW": -1.33}], "agreement": {"margin": 0.1, "all methods": {"on_each_member's_sign": {"agree": 5, "disagree": 0}, "on_each_pair's_order": {"agree": 7, "disagree": 0, "too_close_to_tell": 3}}, "rev-vdW-DF2 against r²SCAN+rVV10": {"on_each_member's_sign": {"agree": 5, "disagree": 0}, "on_each_pair's_order": {"agree": 7, "disagree": 0, "too_close_to_tell": 3}, "mean_difference": 0.144, "mean_absolute_difference_as_percent_of_the_mean_size": 16.6, "mean_absolute_difference_in_changes_between_members_as_percent_of_their_mean_size": 35.8}, "optB88-vdW against r²SCAN+rVV10": {"on_each_member's_sign": {"agree": 5, "disagree": 0}, "on_each_pair's_order": {"agree": 7, "disagree": 0, "too_close_to_tell": 3}, "mean_difference": -0.224, "mean_absolute_difference_as_percent_of_the_mean_size": 25.9, "mean_absolute_difference_in_changes_between_members_as_percent_of_their_mean_size": 40.1}, "HSE06-D3(BJ) against r²SCAN+rVV10": {"on_each_member's_sign": {"agree": 2, "disagree": 0}, "on_each_pair's_order": {"agree": 1, "disagree": 0}, "mean_difference": -0.04, "mean_absolute_difference_as_percent_of_the_mean_size": 5.5, "mean_absolute_difference_in_changes_between_members_as_percent_of_their_mean_size": 47.6}}}, {"quantity": "the energy of the fastest reaction's top on the layer with one molecule missing, from the reactants, in eV", "methods_and_checks": ["Plane-wave PAW DFT on slabs in the DFT code. Learned potentials proposed the structures, r²SCAN+rVV10 converged them, and any other method is a single point on those. Energies have no zero-point terms. Each member has the fastest of its searched reactions, by transition-state theory at 250 °C and 10 Pa, so the sort can change along the series. A product can fall back until its by-product leaves, or until a further step uses it up, which is assumed to take a second. An H atom that splits off an arriving molecule on a metal is assumed not to return. The layer is one packing in a small periodic cell, on an ideal slab, and a missing molecule repeats in every cell. A real layer has a range of gaps, and boundaries and dirt, and can spread aside to make room. A co-reactant can also change it, as by hydrolysing a silane's remaining ligands. So these numbers don't say whether a real film grows. No barrier in a layer has been checked against a measurement. Forty cases on layers were searched again, from another seed and with twice the effort. In r²SCAN+rVV10, 76 bound states moved by 0.06 eV on average (5% of the binding), and three were lower by 0.2 to 0.9 eV. 126 reactions' tops moved by 0.15 eV (13% of their mean distance from the gas's level): 12 were lower by 0.2 to 1.3 eV, and 14 higher by 0.2 to 1.0. So the fastest rate at 250 °C moved over a hundredfold on 17 of 75 faces. Both searches share their potentials and their rules for sites, and can miss the same path. These are calculated steps on ideal slabs, and no forecast of whether or where a film grows, even where the methods agree. A rule that we built on such steps called 22 of 50 published cases of selective deposition rightly (44%), where always saying “no selectivity” gets 25."], "members": [{"member": "amorphous SiO₂ with 4.1 OH per nm²", "note": "O–H* + Ru(PhEt)(Et-chd) → O–Ru(PhEt)(Et-chd·H)*.", "rev-vdW-DF2": 0.94, "optB88-vdW": 0.4, "HSE06-D3(BJ)": 0.97}, {"member": "amorphous Si₃N₄ with 4.3 NH₂ and 4.3 NH per nm²", "note": "Ru(PhEt)(Et-chd) → Ru(PhEt)* + Et-chd. Its top is a constrained structure, and no saddle.", "r²SCAN+rVV10": 0.93, "rev-vdW-DF2": 1.15, "optB88-vdW": 0.7, "HSE06-D3(BJ)": 0.89}, {"member": "bare Cu(111)", "note": "[C₂H₃O₂]* + Ru(PhEt)(Et-chd) → [C₂H₃O₂]Ru(PhEt)* + Et-chd, where the inhibitor's group is in square brackets. Its top is a constrained structure, and no saddle. Its products apart lie higher still.", "r²SCAN+rVV10": 0.76, "rev-vdW-DF2": 1.01, "optB88-vdW": 0.49}, {"member": "bare Ru(0001)", "note": "[C₂H₃O₂]* + Ru(PhEt)(Et-chd) → [C₂H₃O₂]Ru(PhEt)* + Et-chd, where the inhibitor's group is in square brackets. Its top is a constrained structure, and no saddle.", "r²SCAN+rVV10": 1.76, "rev-vdW-DF2": 2.22, "optB88-vdW": 1.68}, {"member": "bare TiN(100)", "note": "Ru(PhEt)(Et-chd) → Ru(PhEt)* + Et-chd*. Its top is a constrained structure, and no saddle.", "r²SCAN+rVV10": 2.05, "rev-vdW-DF2": 2.58, "optB88-vdW": 1.8}]}]}